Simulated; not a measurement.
{"formula": "TiNi15Si4", "space_group": "P4/mmm", "property": "plasma frequency and Fermi velocity", "method": {"name": "r²SCAN", "program": "The DFT code and BoltzTraP2 26.3.1", "known_error": "In our tests on 28 metals, its plasma frequencies missed the measured ones by 13% in the median and were mostly too high, most of all in the magnets Fe and FeSn, at 1.7 and 2.6 times the measured."}, "notes": ["BoltzTraP2 interpolated the bands from 266 irreducible k-points. The sums over the Fermi surface are at 300 K, without spin–orbit coupling. The plasma frequency is Drude's, unscreened. All electrons are taken to have one mean free path λ, which isn't calculated. Correlations that make electrons heavier are left out."], "values": {"plasma_frequency_eV": 1.76, "rms_fermi_velocity_1e5_m_per_s": 1.53, "resistivity_times_mean_free_path_1e-16_ohm_m2": 27.8, "lowest_plasma_frequency_eV": 1.44, "highest_plasma_frequency_eV": 1.9, "resistivity_times_mean_free_path_along_best_axis_1e-16_ohm_m2": 24.8, "resistivity_times_mean_free_path_along_worst_axis_1e-16_ohm_m2": 36.3}, "structure": {"cell": {"a": 3.492, "c": 17.375}, "sites": [["Ti", "1a", 0, 0, 0], ["Ni", "1c", 0.5, 0.5, 0], ["Ni", "2e", 0, 0.5, 0.5], ["Ni", "2h", 0.5, 0.5, 0.2038], ["Ni", "2h", 0.5, 0.5, 0.401], ["Ni", "4i", 0, 0.5, 0.105], ["Ni", "4i", 0, 0.5, 0.3021], ["Si", "2g", 0, 0, 0.2033], ["Si", "2g", 0, 0, 0.4013]], "relaxed_in": "r²SCAN", "starting_structure": "a guess, made by putting other elements into another crystal's structure, and relaxing or resizing it with learned potentials"}, "ground_state": {"method": "r²SCAN", "program": "dft", "energy_above_hull_meV_per_atom": 5, "magnetic_order": "none"}, "notes_on_the_results": {"notes": ["The plasma frequency is 1.90 eV in the ab plane and 1.44 along c, with a root mean square of 1.76. On their own k-mesh, these sums have 0.54 states per eV and atom at the Fermi level.", "The resistivity times λ is 24.8 × 10⁻¹⁶ Ω m² in the ab plane and 36.3 along c, with a harmonic mean of 27.8."]}, "run_times": {"this_property": ["r²SCAN single point with band energies, 5 runs (20 atoms, 256 k-points): from 11 s (bands at 112 k-points) to 65 s (bands at 320 k-points) on 16 vCPUs, summing to 2.6 min.", "BoltzTraP2, band interpolation and Boltzmann transport, 3 runs (20 atoms, 16 bands): from 4 s (56 irreducible k-points) to 5 s (266 irreducible k-points) on 4 vCPUs (AMD EPYC), summing to 13 s.", "Together these used 42 vCPU-minutes."]}}